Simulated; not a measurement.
{"series": "Paramagnetic pairs with Sn on a site of Ga in wurtzite GaN, at the charge 0", "what_changes": "its partner (a small v is a vacancy)", "about": "These values are gathered from the members' own records, and the series may have further members that aren't given here. A pair of members is compared in the methods that have both. The methods disagree on it if two put it in opposite orders, each by more than any stated margin, and it's otherwise too close to tell if one is within that margin. Signs are counted likewise. A percentage is null where the mean size is within the margin. Agreement between methods doesn't show that they're right.", "quantities": [{"quantity": "the principal hyperfine coupling of ⁶⁹Ga, for the shell and along the axis where it's largest in HSE06, in MHz", "methods_and_checks": ["These are calculated by DFT in VASP, in HSE06, a dielectric-dependent PBE0, r²SCAN and PBEsol, all at HSE06's static structure, with no spin–orbit coupling. Even in the hybrids, a small isotropic part can be off by tens of per cent or more for that reason, as each record's tests on radicals show. Each cell has one k-point. For the same spin density a coupling goes as 1/S. Against measured couplings, HSE06's median error in size was 7% for nuclei other than transition-metal guests' own, which passed our check, and 39% for those, which missed it: d³ and d⁵ ions were too small, and the d⁷ and d⁸ ions of Co, Ni and Cu too large."], "members": [{"member": "Fe_Ga, S = 2", "HSE06": 11.8, "DD-PBE0": 12.7, "r²SCAN": 13.7, "PBEsol": 16.1}, {"member": "Li_Ga, S = 1/2", "HSE06": -104.0, "DD-PBE0": -100.0, "r²SCAN": -104.0, "PBEsol": -76.5}, {"member": "Mn_Ga, S = 5/2", "HSE06": 11.2, "DD-PBE0": 12.1, "r²SCAN": 13.5, "PBEsol": 15.4}, {"member": "v_Ga, S = 1", "HSE06": -53.6, "DD-PBE0": -51.5, "r²SCAN": -54.6, "PBEsol": -45.3}], "agreement": {"margin": 1.0, "all methods": {"on_each_member's_sign": {"agree": 4, "disagree": 0}, "on_each_pair's_order": {"agree": 5, "disagree": 0, "too_close_to_tell": 1}}, "DD-PBE0 against HSE06": {"on_each_member's_sign": {"agree": 4, "disagree": 0}, "on_each_pair's_order": {"agree": 5, "disagree": 0, "too_close_to_tell": 1}, "mean_difference": 1.98, "mean_absolute_difference_as_percent_of_the_mean_size": 4.4, "mean_absolute_difference_in_changes_between_members_as_percent_of_their_mean_size": 2.5}, "r²SCAN against HSE06": {"on_each_member's_sign": {"agree": 4, "disagree": 0}, "on_each_pair's_order": {"agree": 5, "disagree": 0, "too_close_to_tell": 1}, "mean_difference": 0.8, "mean_absolute_difference_as_percent_of_the_mean_size": 2.9, "mean_absolute_difference_in_changes_between_members_as_percent_of_their_mean_size": 2.9}, "PBEsol against HSE06": {"on_each_member's_sign": {"agree": 4, "disagree": 0}, "on_each_pair's_order": {"agree": 5, "disagree": 0, "too_close_to_tell": 1}, "mean_difference": 11.1, "mean_absolute_difference_as_percent_of_the_mean_size": 24.5, "mean_absolute_difference_in_changes_between_members_as_percent_of_their_mean_size": 17.9}}}, {"quantity": "the principal hyperfine coupling of ¹⁴N, for the shell and along the axis where it's largest in HSE06, in MHz", "methods_and_checks": ["These are calculated by DFT in VASP, in HSE06, a dielectric-dependent PBE0, r²SCAN and PBEsol, all at HSE06's static structure, with no spin–orbit coupling. Even in the hybrids, a small isotropic part can be off by tens of per cent or more for that reason, as each record's tests on radicals show. Each cell has one k-point. For the same spin density a coupling goes as 1/S. Against measured couplings, HSE06's median error in size was 7% for nuclei other than transition-metal guests' own, which passed our check, and 39% for those, which missed it: d³ and d⁵ ions were too small, and the d⁷ and d⁸ ions of Co, Ni and Cu too large."], "members": [{"member": "Fe_Ga, S = 2", "HSE06": 5.41, "DD-PBE0": 5.64, "r²SCAN": 6.69, "PBEsol": 6.1}, {"member": "Li_Ga, S = 1/2", "HSE06": 102.0, "DD-PBE0": 95.8, "r²SCAN": 116.0, "PBEsol": 63.1}, {"member": "Mn_Ga, S = 5/2", "HSE06": 2.51, "DD-PBE0": 2.62, "r²SCAN": 3.7, "PBEsol": 2.9}, {"member": "v_Ga, S = 1", "HSE06": 57.5, "DD-PBE0": 55.0, "r²SCAN": 67.9, "PBEsol": 42.8}], "agreement": {"margin": 1.0, "all methods": {"on_each_member's_sign": {"agree": 4, "disagree": 0}, "on_each_pair's_order": {"agree": 6, "disagree": 0}}, "DD-PBE0 against HSE06": {"on_each_member's_sign": {"agree": 4, "disagree": 0}, "on_each_pair's_order": {"agree": 6, "disagree": 0}, "mean_difference": -2.09, "mean_absolute_difference_as_percent_of_the_mean_size": 5.4, "mean_absolute_difference_in_changes_between_members_as_percent_of_their_mean_size": 6.2}, "r²SCAN against HSE06": {"on_each_member's_sign": {"agree": 4, "disagree": 0}, "on_each_pair's_order": {"agree": 6, "disagree": 0}, "mean_difference": 6.72, "mean_absolute_difference_as_percent_of_the_mean_size": 16.0, "mean_absolute_difference_in_changes_between_members_as_percent_of_their_mean_size": 13.6}, "PBEsol against HSE06": {"on_each_member's_sign": {"agree": 4, "disagree": 0}, "on_each_pair's_order": {"agree": 6, "disagree": 0}, "mean_difference": -13.1, "mean_absolute_difference_as_percent_of_the_mean_size": 32.7, "mean_absolute_difference_in_changes_between_members_as_percent_of_their_mean_size": 38.2}}}]}